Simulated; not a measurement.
{"capacitor": "A film of polar (Pca2₁) HfO₂ (111), 6 cation planes thick, at the polar bulk's lattice, between Ru(0001) electrodes, polarised upwards, with one O vacancy just under cation plane 2 (by its place in the cubic fluorite), on a site that is fourfold in the bulk", "model": "It's a periodic stack at 0 K, which starts as one domain with abrupt, coherent interfaces, though the search may move their outermost anions. One slab of the electrode joins the film's top to the next image's bottom, which shorts the capacitor. The cell's area is 44.9 Å², each plane has 4 of the film's cations, and the electrodes are strained onto it. Unless a change is named, the film starts stoichiometric, with each face ending in a whole plane of O, one for each outermost cation. Its polar axis is at about 55° to its normal. Polarisation is counted from the cubic fluorite's, with every O kept between its two planes of cations.", "method": "Plane-wave PAW DFT in VASP 6.6.1 at 520 eV, with 4 irreducible k-points, Gaussian smearing of 0.15 eV and no spin. For each face the learned potential PET-MAD proposed structures, from a basin-hopping search of the registry and the outermost atoms' places, at one orientation of the electrode. Where it found several low ones, they were ranked by three DFT steps each, in a film of 4 cation planes whose middle was held as in the bulk. The whole stack's atoms and its third cell vector were then relaxed in r²SCAN+rVV10, with PET-MAD proposing the steps. Every other method is a single point on that structure. In that relaxed stack PET-MAD tried 2 anions to take. After three DFT steps its best starts had 0.00 eV and 0.04 eV (from the unrelaxed site) over the one that was relaxed in r²SCAN+rVV10, as a neutral cell. The defect repeats every 45 Å² (2.2×10¹⁴ cm⁻²), with its nearest image 7.1 Å away. A defect can trade electrons with the electrodes, and a charged one is then a sheet of charge, which can cost more than a dilute one would. The O goes to O₂ at 0 K, with no zero-point energy or correction of the molecule's binding. Where atoms took each other's sites, the defect is given where it ended. The emptied site is carried with the cation planes beside it. The bands' shifts are those of the electrostatic potential at the cations. A barrier is the distance from the Fermi level to the film's band edge, extrapolated to its outermost cations along the straight line of the electrostatic potential at its middle's atoms, whose slope is the field. In a polar (001) fluorite that line is fitted with a tail from each face, which falls to 31% a plane, so its field is the one that the middle would have without the faces' distortions. r²SCAN+rVV10's edges are those of a crystal that repeats the film's middle, on a Γ-centred mesh and without spin–orbit coupling. A layer's offset is null where it lacks a fifth or more of the bulk's anions.", "known_errors": "These energies have no measured values to be checked against. Faces of nearly the same energy can have very different barriers, and the search can miss a lower one. Between HfO₂, Hf₀.₅Zr₀.₅O₂ and ZrO₂ on one electrode, beyond the usual shift between those films, 30% of the barriers differed by over 0.25 eV (14% of their mean), and the worst by 2.5 eV, which can reverse the change on switching. So such a difference may come from the face that was found, and not from the film or electrode.", "numerical_checks": "The relaxation took 8 DFT points, and left a largest force of 0.027 eV/Å. A single point with spin ended with no moment over 0.05 µB.", "doubts": ["Some of these results are doubtful; see the notes after them."], "the_film's_bulk": {"lattice": "stress-free", "atoms_in_its_cell": 12, "that_cell's_r²SCAN+rVV10_edges_A": [5.221, 5.012, 5.035], "angles_deg": [90.0, 90.0, 90.0], "gaps_eV": {"r²SCAN+rVV10": 4.95, "PBEsol": 4.36, "LDA": 4.28, "RPBE": 4.54, "TASK": 5.82, "HSE06": 6.12}, "the_polar_phase's_r²SCAN+rVV10_polarisation_across_the_film_uC_per_cm2": 32.0, "its_PBEsol_optical_permittivity": 5.09}, "the_electrodes": {"crystal": "hcp Ru", "face": "Ru(0001)", "r²SCAN+rVV10_bulk_a_b_c_A": [2.699, 2.699, 4.255], "principal_strains_to_fit_the_film_percent": [2.1, -0.5], "atomic_planes": 6, "atoms_in_its_first_plane": {"Ru": 7}}, "energy_to_make_it_eV": {"r²SCAN+rVV10": 6.52, "PBEsol": 6.0, "LDA": 6.6, "RPBE": 5.22, "the_methods_agree_in_sign": "yes", "PBEsol_on_a_finer_k-mesh": 5.99}, "without_the_defect": {"outcome": "It stays polar, with 108% of the bulk's polarisation across its middle.", "r²SCAN+rVV10_barriers_at_the_bottom_and_top_eV": {"for_electrons": [2.12, 2.32], "for_holes": [2.83, 2.62]}, "r²SCAN+rVV10_upward_field_MV_per_cm": 1.4}, "r²SCAN+rVV10_surroundings": {"the_emptied_site": {"height_above_the_bottom_cation_plane_A": 2.2, "its_nearest_atoms_before_A": "Hf 2.13; Hf 2.17; Hf 2.17; Hf 2.25; O 2.54; O 2.54; O 2.54; O 2.61", "and_after_A": "O 2.16; Hf 2.20; O 2.26; Hf 2.39; Hf 2.40; O 2.44; O 2.45; O 2.50"}, "electrons_that_the_electrode's_own_atoms_gain_at_the_bottom_and_top_by_Bader": [0.54, 0.14], "cation_planes_from_the_bottom": {"height_A": [0.0, 3.09, 6.06, 8.99, 11.92, 14.84], "cations'_offset_above_their_layer's_anions_A": [-0.07, 0.2, 0.22, 0.22, 0.22, 0.28], "that_offset_in_the_bulk_A": [0.17, 0.17, 0.17, 0.17, 0.17, 0.17], "states_at_the_Fermi_level_per_eV_and_cation": [0.11, 0.013, 0.00068, 0.00041, 0.0073, 0.15], "cations'_mean_Bader_charge_e": [2.5, 2.62, 2.65, 2.66, 2.66, 2.49], "that_offset_without_the_defect_A": [0.16, 0.18, 0.18, 0.18, 0.18, 0.23], "the_defect's_shift_of_the_bands_against_the_Fermi_level_eV": [-0.32, -0.84, -0.74, -0.49, -0.25, -0.05]}}, "r²SCAN+rVV10_structure": {"formula": "O47Hf24Ru42", "cell_A": [[-3.471, 6.199, 0.0], [-7.237, 0.0, 0.0], [0.912, -1.066, 30.829]], "only_these_atoms_are_printed": "those within 4.5 Å of the defect", "the_emptied_site_x_y_z_A": [-3.27, 0.06, 2.2], "atoms_x_y_z_A": "O -7.63 4.34 -0.85; O -1.14 1.52 -0.63; O -5.67 1.16 -0.63; Hf -3.73 0.07 -0.33; Hf -5.12 3.16 0.01; Hf -3.45 6.12 0.01; O -5.43 5.29 0.02; Hf -8.78 3.21 0.30; O -3.50 1.77 0.90; O -8.77 5.46 1.07; O -6.82 2.86 1.16; O -0.50 0.40 1.98; O -4.54 3.83 2.08; O -9.03 3.27 2.43; Hf -3.59 2.31 2.97; O -5.35 1.20 2.98; Hf -7.24 2.17 2.99; Hf -8.75 5.34 3.12; Hf -5.05 5.38 3.29; O -6.91 4.38 3.46; O -1.92 1.21 3.87; O -3.23 5.00 4.08; O -4.21 2.65 4.86; O -8.13 5.89 5.09; O -5.36 5.38 5.38; Hf -7.10 4.25 5.89; Hf -1.49 1.27 6.07"}, "notes_on_the_results": {"doubts": ["The polar offset reversed at cation plane 1, so the energy includes that change in the film itself."]}, "run_times": ["r²SCAN+rVV10 relaxation of the film's bulk crystal in VASP (12 atoms): 676 s on 32 vCPUs (AMD EPYC).", "r²SCAN+rVV10, PBEsol, LDA, RPBE, TASK band edges of the film's bulk crystal in VASP (12 atoms): 71 s on 32 vCPUs (AMD EPYC).", "HSE06 band edges of the film's bulk crystal in VASP (12 atoms): 1,942 s on 32 vCPUs (AMD EPYC).", "r²SCAN+rVV10 Berry phases and PBEsol optical permittivity of the film's bulk crystal in VASP (12 atoms): 841 s on 32 vCPUs (AMD EPYC).", "r²SCAN+rVV10 relaxation of an electrode's bulk crystal in VASP (2 atoms): 217 s on 16 vCPUs (AMD EPYC).", "r²SCAN+rVV10 relaxation and single points of a molecule in VASP (2 atoms): 313 s on 16 vCPUs (AMD EPYC).", "search for an interface's structure with the learned potential PET-MAD, 2 runs (78 atoms): 423 to 440 s each on 32 vCPUs (AMD EPYC).", "first relaxation of a capacitor with the learned potential PET-MAD, 5 runs (90 to 114 atoms): 12 to 22 s each on 8 vCPUs (AMD EPYC, Intel Xeon).", "r²SCAN+rVV10 relaxation of a capacitor in VASP, with steps from PET-MAD, 8 runs (90 to 114 atoms): 1,089 to 3,913 s each on 32 vCPUs (AMD EPYC, Intel Xeon).", "search for a defect's site with the learned potential PET-MAD (114 atoms): 100 s on 32 vCPUs (Intel Xeon).", "r²SCAN+rVV10 single point of a capacitor in VASP, with Bader charges by critic2, 2 runs (113 to 114 atoms): 708 to 981 s each on 32 vCPUs (AMD EPYC, Intel Xeon).", "PBEsol, LDA, RPBE single points of a capacitor in VASP, 2 runs (113 to 114 atoms): 890 to 1,231 s each on 32 vCPUs (AMD EPYC, Intel Xeon).", "PBEsol single point of a capacitor in VASP, 2 runs (113 to 114 atoms): 734 to 1,226 s each on 32 vCPUs (AMD EPYC).", "r²SCAN+rVV10 single point of a capacitor with spin in VASP, 2 runs (113 to 114 atoms): 2,853 to 3,525 s each on 32 vCPUs (AMD EPYC, Intel Xeon).", "TASK single point of a capacitor in VASP (114 atoms): 1,049 s on 32 vCPUs (AMD EPYC).", "r²SCAN+rVV10 band edges and Berry phase of a crystal that repeats the film's middle in VASP (12 atoms): 80 s on 32 vCPUs (Intel Xeon)."]}